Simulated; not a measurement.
{"formula": "RbLi2VS4", "space_group": "Ama2", "property": "Bader charges", "method": {"name": "r²SCAN+rVV10, with Bader's analysis of the density", "program": "our DFT code", "known_error": "In our tests on over 100 crystals, our DFT code's and VASP's mean charges of an element differed by 0.01 e in the median, and by about 0.3 e at most, in perchlorates, where our DFT code's match a calculation with all the electrons."}, "notes": ["Sites are numbered by element in the order of the structure's list, and are given only where an element's atoms differ by 0.05 e or more.", "A Bader charge is not an oxidation state: in a salt it's usually smaller, and in an alloy it also counts how the atoms share the space.", "Our own script averages the atoms' charges, and gives any maximum of the density on a bond between two like atoms of a non-metal or metalloid to those atoms.", "The remaining notes are on the crystal's structure and ground state.", "The gap in r²SCAN+rVV10 is typically 20 to 30% too narrow, by our tests."], "values": {"mean_charges_e": {"Rb": 0.87, "Li": 0.88, "V": 1.59, "S": -1.05}, "charges_of_unlike_sites_e": {"S1": -0.96, "S2": -1.13, "S3": -1.06}, "mean_basin_volumes_Å3": {"Rb": 29.8, "Li": 3.6, "V": 9.6, "S": 37.5}}, "structure": {"cell": {"a": 7.409, "b": 18.447, "c": 5.765}, "sites": [["Rb", "4b", 0.25, 0.183, 0], ["Li", "4a", 0, 0, 0.3112], ["Li", "4b", 0.25, 0.3932, 0.248], ["V", "4b", 0.25, 0.3806, 0.7486], ["S", "4b", 0.25, 0.2923, 0.5142], ["S", "4b", 0.25, 0.481, 0.5522], ["S", "8c", 0.0144, 0.3784, 0.9663]], "relaxed_in": "r²SCAN+rVV10", "starting_structure": "a guess, made by putting other elements into another crystal's structure, and relaxing or resizing it with learned potentials"}, "ground_state": {"method": "r²SCAN+rVV10", "program": "our DFT code", "energy_above_hull_meV_per_atom": 4, "magnetic_order": "none"}, "run_times": {"this_property": ["Our DFT code, r²SCAN+rVV10 single point with Bader charges (16 atoms, 120 k-points): 23 s on 16 vCPUs (Intel Xeon)."]}}